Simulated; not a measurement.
{"formula": "Mn7Al12", "space_group": "P-1", "property": "altermagnetism and spin splitting", "method": {"name": "r²SCAN", "program": "dft", "known_error": "Its classing of a given order agreed with a second analysis for all 137 antiferromagnets in our tests, so it is as sure as the calculated order and structure."}, "notes": ["The remaining notes are on the crystal's structure and ground state.", "A non-collinear magnetic order, of which none was calculated, may be lower.", "r²SCAN can give a metal moments that are too large, or that the real one lacks, and can choose the wrong order.", "r²SCAN's large moments on Mn made several metals' volumes over 5% too large in our tests."], "structure": {"cell": {"a": 4.931, "b": 6.551, "c": 8.937, "alpha": 87.98, "beta": 74.37, "gamma": 83.13}, "sites": [["Mn", "1a", 0, 0, 0], ["Mn", "2i", 0.1355, 0.1577, 0.4191], ["Mn", "2i", 0.1725, 0.4729, 0.5912], ["Mn", "2i", 0.2228, 0.3437, 0.8804], ["Al", "2i", -0.0061, 0.7028, 0.8262], ["Al", "2i", 0.0443, 0.1178, 0.7093], ["Al", "2i", 0.3128, 0.663, 0.0364], ["Al", "2i", 0.4036, 0.8133, 0.4693], ["Al", "2i", 0.407, 0.4504, 0.2969], ["Al", "2i", 0.483, 0.0187, 0.1627]], "relaxed_in": "r²SCAN", "starting_structure": "a guess, made by putting other elements into another crystal's structure, and relaxing or resizing it with learned potentials"}, "values": {"is_altermagnet": false, "largest_spin_moment_within_a_sphere_μB": 3.08}, "ground_state": {"method": "r²SCAN", "program": "dft", "energy_above_hull_meV_per_atom": 57, "magnetic_order": "antiferromagnetic"}, "notes_on_the_results": {"notes": ["In the calculated order, spins are parallel out to 3.21 Å, and opposed in all of the Mn3–Mn3 pairs at 3.26 Å and in none of the Mn1–Mn2 pairs at 4.16 Å. An element's sites are numbered as they come in the structure. The real crystal's pattern can be another.", "It isn't an altermagnet, since a translation takes one spin's atoms to the other's, which makes the two spins' bands the same at every k-point. None of the orders that were searched is one."]}}